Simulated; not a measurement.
{"series": "Wet etching by HO₂⁻, as an oxidant, with 4 further water molecules: MH₂ with two M′H₃ groups, one of which leaves", "what_changes": "the elements M and M′", "about": "These values are gathered from the members' own records, and the series may have further members that aren't given here. A pair of members is compared in the methods that have both. The methods disagree on it if two put it in opposite orders, each by more than any stated margin, and it's otherwise too close to tell if one is within that margin. Signs are counted likewise. A percentage is null where the mean size is within the margin. Agreement between methods doesn't show that they're right.", "quantities": [{"quantity": "the free-energy barrier at 25 °C, in kJ/mol, as the largest rise from the separate reactants, their complex or an intermediate", "methods_and_checks": ["Each cluster is a free molecule, whose name gives the bond that breaks after a dash, or as atoms 1 and 2 of its SMILES, and one step's rate isn't a film's etch rate. The functionals' values are def2-TZVPD single points by PySCF 2.15.1, in SMD water unless another continuum is named, on B3LYP-D4's structures, which a learned potential proposed, and with B3LYP-D4's vibrations. Any CCSD(T) is Psi4 1.11's DLPNO, with MP2's correction to the basis limit and ωB97M-V's solvation. The separate reactants are the cluster alone, and the etchant with its waters, each at 1 mol/L but for water, which is pure. Every method's barrier is along the path whose top is the lowest found by ωB97M-V, though it may start from a minimum beside that path, and every method's highest free energy is on that same path, which needn't be the lowest by the other methods. These calculations missed their check against measurements. ωB97M-V's barriers are 13 kJ/mol (17%) off on average for molecules in water, and order 49 of 53 clearly different pairs rightly, but its differences are about as far off as the measured ones are large. Against films' etch rates it's 27 kJ/mol (30%) off for Si, Ge and their compounds, and 44 (54%) too low for metals' oxides. It orders only 24 of 35 clear pairs of films rightly, and wrongly makes nitride faster than silica in dilute HF, and Ge slower than Si in H₂O₂.", "In our oxidations by peroxides, ωB97M-V is on average 14 kJ/mol (about 12% of the barrier) above CCSD(T) at 100 highest saddles whose O–O is over 1.7 Å, by up to 49, but on average level with it at 292 shorter ones. So a barrier with a long O–O is probably too high, and its choice between two mechanisms with unlike O–O lengths is unreliable.", "The products' complex is the lowest oxidised form that was found, which may lie further steps beyond the last saddle."], "members": [{"member": "SiH₂(SiH₃)–SiH₃", "note": "Oxidation in several steps.", "ωB97M-V": 70.7, "PBE0-D3(BJ)": 65.7, "r²SCAN-D4": 49.2, "LC-ωPBE-D3(BJ)": 94.6, "CCSD(T)": 66.2, "ωB97M-V in C-PCM": 63.6}, {"member": "SiH₂(GeH₃)–GeH₃", "note": "Oxidation in several steps.", "ωB97M-V": 69.1, "PBE0-D3(BJ)": 58.5, "r²SCAN-D4": 51.5, "LC-ωPBE-D3(BJ)": 96.1, "ωB97M-V in C-PCM": 54.5}, {"member": "GeH₂(SiH₃)–SiH₃", "note": "Oxidation in several steps.", "ωB97M-V": 63.9, "PBE0-D3(BJ)": 65.7, "LC-ωPBE-D3(BJ)": 95.0, "ωB97M-V in C-PCM": 52.0}, {"member": "GeH₂(GeH₃)–GeH₃", "note": "Oxidation in one step.", "ωB97M-V": 142.3, "PBE0-D3(BJ)": 126.8, "r²SCAN-D4": 97.0, "LC-ωPBE-D3(BJ)": 172.4, "ωB97M-V in C-PCM": 129.0}]}, {"quantity": "the path's highest free energy above the separate reactants at 25 °C, in kJ/mol", "methods_and_checks": ["Each cluster is a free molecule, whose name gives the bond that breaks after a dash, or as atoms 1 and 2 of its SMILES, and one step's rate isn't a film's etch rate. The functionals' values are def2-TZVPD single points by PySCF 2.15.1, in SMD water unless another continuum is named, on B3LYP-D4's structures, which a learned potential proposed, and with B3LYP-D4's vibrations. Any CCSD(T) is Psi4 1.11's DLPNO, with MP2's correction to the basis limit and ωB97M-V's solvation. The separate reactants are the cluster alone, and the etchant with its waters, each at 1 mol/L but for water, which is pure. Every method's barrier is along the path whose top is the lowest found by ωB97M-V, though it may start from a minimum beside that path, and every method's highest free energy is on that same path, which needn't be the lowest by the other methods. These calculations missed their check against measurements. ωB97M-V's barriers are 13 kJ/mol (17%) off on average for molecules in water, and order 49 of 53 clearly different pairs rightly, but its differences are about as far off as the measured ones are large. Against films' etch rates it's 27 kJ/mol (30%) off for Si, Ge and their compounds, and 44 (54%) too low for metals' oxides. It orders only 24 of 35 clear pairs of films rightly, and wrongly makes nitride faster than silica in dilute HF, and Ge slower than Si in H₂O₂.", "In our oxidations by peroxides, ωB97M-V is on average 14 kJ/mol (about 12% of the barrier) above CCSD(T) at 100 highest saddles whose O–O is over 1.7 Å, by up to 49, but on average level with it at 292 shorter ones. So a barrier with a long O–O is probably too high, and its choice between two mechanisms with unlike O–O lengths is unreliable.", "The products' complex is the lowest oxidised form that was found, which may lie further steps beyond the last saddle."], "members": [{"member": "SiH₂(SiH₃)–SiH₃", "ωB97M-V": 70.7, "PBE0-D3(BJ)": 65.7, "r²SCAN-D4": 49.2, "LC-ωPBE-D3(BJ)": 94.6, "CCSD(T)": 66.2, "ωB97M-V in C-PCM": 63.6}, {"member": "SiH₂(GeH₃)–GeH₃", "ωB97M-V": 69.1, "PBE0-D3(BJ)": 58.5, "r²SCAN-D4": 51.5, "LC-ωPBE-D3(BJ)": 96.1, "ωB97M-V in C-PCM": 54.5}, {"member": "GeH₂(SiH₃)–SiH₃", "ωB97M-V": 63.9, "PBE0-D3(BJ)": 65.7, "LC-ωPBE-D3(BJ)": 95.0, "ωB97M-V in C-PCM": 52.0}, {"member": "GeH₂(GeH₃)–GeH₃", "ωB97M-V": 142.3, "PBE0-D3(BJ)": 126.8, "r²SCAN-D4": 97.0, "LC-ωPBE-D3(BJ)": 172.4, "ωB97M-V in C-PCM": 129.0}]}]}